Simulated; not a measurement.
{"material": "amorphous Si₅₀Y₄₁Al₉ oxide", "family": "silicate, aluminate and oxynitride glasses", "design": {"Al": 9, "Mg": 0, "Sr": 0, "La": 0, "Y": 41, "Sc": 0, "Ta": 0, "Ti": 0, "nitrogen": 0}, "nominal_atomic_percent": {"Si": 18.18, "Y": 14.91, "Al": 3.27, "O": 63.64}, "method": "One small cell of this glass, which a learned potential quenched from the melt. r²SCAN in the DFT code relaxed the atoms without spin, in a cell whose volume the potential had set, and HSE06 was run on the result. A gap lies between a cell's highest filled and lowest empty levels at Γ, so tail and defect states count. The formation energy is from the elements' crystals and O₂ and N₂ molecules, with no correction. The quench is many orders of magnitude faster than any real melt's, and the glass has no hydrogen or pores, so a deposited film may be denser or lighter. This composition may crystallise or unmix when it is really melted.", "check_against_measurements": "None of these values has been checked against measurements.", "atoms_in_the_cell": {"Al": 3, "O": 49, "Si": 14, "Y": 11}, "shows_crystalline_order": false, "formation_energy_ev_per_atom": -3.274, "r2scan_gap_ev": 4.56, "hse06_gap_ev": 5.597, "relaxation": {"converged": true, "steps": 6, "energy_change_ev": -0.097, "largest_force_left_ev_per_angstrom": 0.05}, "structure_from_the_learned_potential": {"cubic_cell_side_angstrom": 10.122, "positions_angstrom": {"Al": [[6.038, 6.733, 1.718], [8.222, 7.576, 9.653], [3.689, 3.131, 3.089]], "O": [[6.729, 4.123, 4.998], [6.979, 7.945, 8.418], [6.942, 1.619, 2.69], [1.294, 2.328, 6.944], [7.299, 7.798, 1.024], [0.29, 4.503, 7.974], [1.843, 2.622, 0.247], [7.991, 2.947, 7.265], [9.157, 6.521, 6.571], [9.852, 1.181, 9.115], [8.873, 2.823, 4.731], [6.171, 6.646, 5.727], [9.256, 10.071, 1.315], [6.681, 5.907, 3.212], [1.624, 9.791, 0.211], [0.952, 7.313, 1.967], [4.116, 1.916, 7.853], [0.663, 0.521, 5.034], [8.896, 6.026, 9.195], [7.183, 3.534, 0.691], [1.955, 4.597, 5.886], [9.516, 8.715, 9.264], [6.876, 0.346, 9.161], [5.465, 9.463, 6.987], [2.246, 9.317, 7.185], [2.092, 3.829, 2.668], [5.04, 0.149, 3.883], [3.527, 7.654, 8.932], [9.786, 3.685, 1.173], [4.708, 3.199, 9.887], [3.705, 1.666, 2.084], [9.798, 7.845, 4.1], [4.523, 7.344, 2.172], [8.159, 9.618, 6.822], [6.587, 1.591, 5.384], [3.278, 6.855, 6.504], [4.637, 9.796, 1.116], [9.771, 5.264, 3.439], [1.948, 6.535, 4.207], [7.552, 9.535, 3.87], [2.886, 4.176, 8.263], [0.645, 1.791, 2.607], [5.687, 5.635, 0.325], [1.156, 6.943, 8.066], [5.364, 4.503, 7.618], [5.056, 3.931, 2.299], [3.353, 2.328, 4.653], [2.696, 9.439, 2.913], [4.268, 5.217, 4.636]], "Si": [[5.916, 5.491, 4.622], [0.504, 6.614, 3.378], [9.893, 6.093, 7.899], [5.652, 4.066, 0.799], [4.371, 3.469, 8.287], [4.015, 0.153, 2.578], [1.632, 3.841, 7.332], [0.006, 9.994, 10.07], [6.64, 0.719, 3.998], [2.881, 5.821, 5.267], [1.091, 3.014, 1.599], [7.583, 2.898, 5.732], [2.479, 7.787, 7.686], [6.85, 9.538, 7.836]], "Y": [[8.826, 3.235, 9.275], [1.024, 2.651, 4.609], [8.022, 7.89, 5.346], [7.032, 10.061, 1.158], [3.322, 1.214, 9.973], [0.164, 0.287, 7.067], [3.934, 0.678, 6.053], [5.3, 6.627, 7.869], [2.868, 7.888, 1.09], [8.198, 3.876, 2.789], [0.478, 9.699, 3.093]]}}, "structure_relaxed_by_dft": {"cubic_cell_side_angstrom": 10.122, "positions_angstrom": {"Al": [[6.01, 6.728, 1.709], [8.232, 7.561, 9.66], [3.683, 3.141, 3.067]], "O": [[6.698, 4.107, 4.97], [6.989, 7.914, 8.406], [6.945, 1.63, 2.7], [1.303, 2.332, 6.94], [7.287, 7.787, 1.021], [0.311, 4.511, 7.971], [1.863, 2.619, 0.245], [7.968, 2.98, 7.257], [9.158, 6.54, 6.61], [9.833, 1.2, 9.112], [8.852, 2.831, 4.713], [6.179, 6.629, 5.719], [9.246, 10.106, 1.324], [6.662, 5.893, 3.197], [1.6, 9.805, 0.195], [0.925, 7.342, 1.991], [4.117, 1.913, 7.82], [0.661, 0.533, 5.038], [8.936, 6.016, 9.226], [7.198, 3.546, 0.674], [1.962, 4.597, 5.893], [9.488, 8.742, 9.276], [6.884, 0.316, 9.172], [5.484, 9.466, 6.984], [2.26, 9.305, 7.173], [2.087, 3.846, 2.657], [5.014, 0.196, 3.893], [3.55, 7.647, 8.929], [9.792, 3.644, 1.18], [4.734, 3.163, 9.867], [3.661, 1.668, 2.07], [9.808, 7.875, 4.139], [4.489, 7.295, 2.17], [8.176, 9.612, 6.841], [6.588, 1.578, 5.401], [3.286, 6.854, 6.508], [4.661, 9.798, 1.144], [9.739, 5.299, 3.435], [1.93, 6.528, 4.216], [7.488, 9.512, 3.865], [2.915, 4.18, 8.269], [0.7, 1.778, 2.62], [5.69, 5.626, 0.301], [1.162, 6.977, 8.093], [5.396, 4.474, 7.625], [5.058, 3.91, 2.262], [3.354, 2.34, 4.638], [2.697, 9.437, 2.899], [4.255, 5.23, 4.623]], "Si": [[5.899, 5.485, 4.612], [0.485, 6.642, 3.397], [9.912, 6.103, 7.915], [5.659, 4.058, 0.772], [4.387, 3.45, 8.275], [4.008, 0.169, 2.577], [1.657, 3.84, 7.339], [10.105, 10.02, 10.077], [6.627, 0.732, 4.0], [2.873, 5.827, 5.269], [1.109, 2.999, 1.604], [7.574, 2.904, 5.723], [2.501, 7.785, 7.697], [6.861, 9.515, 7.848]], "Y": [[8.833, 3.253, 9.271], [1.038, 2.66, 4.609], [8.016, 7.891, 5.35], [7.032, 10.047, 1.172], [3.312, 1.186, 9.983], [0.173, 0.266, 7.068], [3.955, 0.677, 6.032], [5.314, 6.607, 7.866], [2.846, 7.881, 1.108], [8.201, 3.886, 2.789], [0.481, 9.707, 3.087]]}}, "run_times": ["a learned potential's quench at 7 K/ps in LAMMPS, 4 melts to a run, 4 runs (396 to 399 atoms): 3,747 to 5,920 s each on 4 vCPUs (AMD EPYC).", "a learned potential's quench of 6 small cells in LAMMPS (80 atoms): 313 s on 4 vCPUs (AMD EPYC).", "r²SCAN relaxation, 6 runs (77 to 80 atoms): 24 to 135 s each on 16 vCPUs (Intel Xeon).", "r²SCAN single point, 6 runs (77 to 80 atoms): 5 to 13 s each on 16 vCPUs (Intel Xeon).", "HSE06 single point, 6 runs (77 to 80 atoms): 16 to 34 s each on 16 vCPUs (Intel Xeon)."]}